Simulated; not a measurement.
{"formula": "Fr3Hg2F7", "space_group": "I4/mmm", "property": "Bader charges", "method": {"name": "r²SCAN, with Bader's analysis of the density", "program": "our DFT code", "known_error": "In our tests on over 100 crystals, our DFT code's and VASP's mean charges of an element differed by 0.01 e in the median, and by about 0.3 e at most, in perchlorates, where our DFT code's match a calculation with all the electrons."}, "notes": ["A Bader charge is not an oxidation state: in a salt it's usually smaller, and in an alloy it also counts how the atoms share the space.", "Our own script averages the atoms' charges, and gives any maximum of the density on a bond between two like atoms of a non-metal or metalloid to those atoms.", "The values leave out spin–orbit coupling.", "The remaining notes are on the crystal's structure and ground state.", "Nearly all the compounds of Fr from which the hull is built are copies of like elements' compounds, so a missing competing phase is likelier than usual.", "The gap of a halide in r²SCAN is typically 25 to 35% too narrow, by our tests.", "With spin–orbit coupling a gap in r²SCAN is usually too narrow, so it needn't be nearer the real one than the gap without."], "values": {"mean_charges_e": {"Fr": 0.93, "Hg": 1.29, "F": -0.77}, "mean_basin_volumes_Å3": {"Fr": 38.5, "Hg": 17.5, "F": 15.5}}, "structure": {"cell": {"a": 4.649, "c": 24.07}, "sites": [["Fr", "2a", 0, 0, 0], ["Fr", "4e", 0, 0, 0.1842], ["Hg", "4e", 0, 0, 0.4047], ["F", "2b", 0, 0, 0.5], ["F", "4e", 0, 0, 0.3112], ["F", "8g", 0, 0.5, 0.0946]], "relaxed_in": "r²SCAN", "starting_structure": "a guess, made by putting other elements into another crystal's structure, with its cell estimated from like compounds, by learned potentials and a fit to DFT's volumes"}, "ground_state": {"method": "r²SCAN", "program": "our DFT code", "energy_above_hull_meV_per_atom": 0, "magnetic_order": "none"}, "run_times": {"this_property": ["Our DFT code, r²SCAN single point with Bader charges (12 atoms, 144 k-points): 41 s on 4 vCPUs (Intel Xeon)."]}}